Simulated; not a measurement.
{"series": "On LaCl₃(10-10), one La atom takes one THF after another", "what_changes": "their number", "about": "These values are gathered from the members' own records, and the series may have further members that aren't given here. A pair of members is compared in the methods that have both. The methods disagree on it if two put it in opposite orders, each by more than any stated margin, and it's otherwise too close to tell if one is within that margin. Signs are counted likewise. A percentage is null where the mean size is within the margin. Agreement between methods doesn't show that they're right.", "quantities": [{"quantity": "the energy to take up the last ligand, in eV", "methods_and_checks": ["A model of a step in thermal atomic layer etching. Materials and reagents are varied systematically, so this pair needn't be a known or workable etch. Each value is the energy of its equation's right side less the left, so a large positive one is a very unfavourable step. What isn't in square brackets is a gas. Each gas is the one written molecule, though some would condense or form dimers, as those of Al and Ga do strongly. Plane-wave PAW DFT, with no zero-point terms. Learned potentials proposed the structures, r²SCAN+rVV10 converged them, and any other method is a single point on those. RPBE has no dispersion term, so can put a state that dispersion binds, as it does a large adsorbed molecule, far too high. This sort of step hasn't been checked against measurements on surfaces. With two or more ligands on the atom, one search alone can miss a far lower form. "], "members": [{"member": "1", "note": "[surface] + THF → [La with 1 THF]. THF is tetrahydrofuran.", "r²SCAN+rVV10": -1.25, "HSE06-D3(BJ)": -1.24, "rev-vdW-DF2": -1.14, "RPBE": -0.31, "ωB97M-V": -1.36}, {"member": "2", "note": "[La with 1 THF] + THF → [La with 2 THF]. THF is tetrahydrofuran. By a learned potential, the surface with 2 THF on its La atom is metastable by about 0.5 eV.", "r²SCAN+rVV10": -0.54, "HSE06-D3(BJ)": -0.5, "rev-vdW-DF2": -0.46, "RPBE": 0.41, "ωB97M-V": -0.62}], "agreement": {"margin": 0.03, "all methods but RPBE": {"on_each_member's_sign": {"agree": 2, "disagree": 0}, "on_each_pair's_order": {"agree": 1, "disagree": 0}}, "all methods": {"on_each_member's_sign": {"agree": 1, "disagree": 1}, "on_each_pair's_order": {"agree": 1, "disagree": 0}}, "HSE06-D3(BJ) against r²SCAN+rVV10": {"on_each_member's_sign": {"agree": 2, "disagree": 0}, "on_each_pair's_order": {"agree": 1, "disagree": 0}, "mean_difference": 0.025, "mean_absolute_difference_as_percent_of_the_mean_size": 2.8, "mean_absolute_difference_in_changes_between_members_as_percent_of_their_mean_size": 4.2}, "rev-vdW-DF2 against r²SCAN+rVV10": {"on_each_member's_sign": {"agree": 2, "disagree": 0}, "on_each_pair's_order": {"agree": 1, "disagree": 0}, "mean_difference": 0.095, "mean_absolute_difference_as_percent_of_the_mean_size": 10.6, "mean_absolute_difference_in_changes_between_members_as_percent_of_their_mean_size": 4.2}, "ωB97M-V against r²SCAN+rVV10": {"on_each_member's_sign": {"agree": 2, "disagree": 0}, "on_each_pair's_order": {"agree": 1, "disagree": 0}, "mean_difference": -0.095, "mean_absolute_difference_as_percent_of_the_mean_size": 10.6, "mean_absolute_difference_in_changes_between_members_as_percent_of_their_mean_size": 4.2}, "RPBE against r²SCAN+rVV10": {"on_each_member's_sign": {"agree": 1, "disagree": 1}, "on_each_pair's_order": {"agree": 1, "disagree": 0}, "mean_difference": 0.945, "mean_absolute_difference_as_percent_of_the_mean_size": 105.6, "mean_absolute_difference_in_changes_between_members_as_percent_of_their_mean_size": 1.4}}}, {"quantity": "the energy for the atom to leave with its ligands, in eV", "methods_and_checks": ["A model of a step in thermal atomic layer etching. Materials and reagents are varied systematically, so this pair needn't be a known or workable etch. Each value is the energy of its equation's right side less the left, so a large positive one is a very unfavourable step. What isn't in square brackets is a gas. Each gas is the one written molecule, though some would condense or form dimers, as those of Al and Ga do strongly. Plane-wave PAW DFT, with no zero-point terms. Learned potentials proposed the structures, r²SCAN+rVV10 converged them, and any other method is a single point on those. RPBE has no dispersion term, so can put a state that dispersion binds, as it does a large adsorbed molecule, far too high. This sort of step hasn't been checked against measurements on surfaces. With two or more ligands on the atom, one search alone can miss a far lower form. "], "members": [{"member": "1", "note": "[La with 1 THF] → [vacancy] + LaCl₃(THF).", "r²SCAN+rVV10": 4.83, "HSE06-D3(BJ)": 5.02, "rev-vdW-DF2": 4.39, "RPBE": 1.66, "ωB97M-V": 5.4}, {"member": "2", "note": "[La with 2 THF] → [vacancy] + LaCl₃(THF)₂. By a learned potential, the surface with 2 THF on its La atom is metastable by about 0.5 eV.", "r²SCAN+rVV10": 4.3, "HSE06-D3(BJ)": 4.47, "rev-vdW-DF2": 3.84, "RPBE": 0.7, "ωB97M-V": 4.88}], "agreement": {"margin": 0.03, "all methods but RPBE": {"on_each_member's_sign": {"agree": 2, "disagree": 0}, "on_each_pair's_order": {"agree": 1, "disagree": 0}}, "all methods": {"on_each_member's_sign": {"agree": 2, "disagree": 0}, "on_each_pair's_order": {"agree": 1, "disagree": 0}}, "HSE06-D3(BJ) against r²SCAN+rVV10": {"on_each_member's_sign": {"agree": 2, "disagree": 0}, "on_each_pair's_order": {"agree": 1, "disagree": 0}, "mean_difference": 0.18, "mean_absolute_difference_as_percent_of_the_mean_size": 3.9, "mean_absolute_difference_in_changes_between_members_as_percent_of_their_mean_size": 3.8}, "rev-vdW-DF2 against r²SCAN+rVV10": {"on_each_member's_sign": {"agree": 2, "disagree": 0}, "on_each_pair's_order": {"agree": 1, "disagree": 0}, "mean_difference": -0.45, "mean_absolute_difference_as_percent_of_the_mean_size": 9.9, "mean_absolute_difference_in_changes_between_members_as_percent_of_their_mean_size": 3.8}, "ωB97M-V against r²SCAN+rVV10": {"on_each_member's_sign": {"agree": 2, "disagree": 0}, "on_each_pair's_order": {"agree": 1, "disagree": 0}, "mean_difference": 0.575, "mean_absolute_difference_as_percent_of_the_mean_size": 12.6, "mean_absolute_difference_in_changes_between_members_as_percent_of_their_mean_size": 1.9}, "RPBE against r²SCAN+rVV10": {"on_each_member's_sign": {"agree": 2, "disagree": 0}, "on_each_pair's_order": {"agree": 1, "disagree": 0}, "mean_difference": -3.38, "mean_absolute_difference_as_percent_of_the_mean_size": 74.2, "mean_absolute_difference_in_changes_between_members_as_percent_of_their_mean_size": 81.1}}}, {"quantity": "the energy of the whole removal from this site, in eV", "methods_and_checks": ["A model of a step in thermal atomic layer etching. Materials and reagents are varied systematically, so this pair needn't be a known or workable etch. Each value is the energy of its equation's right side less the left, so a large positive one is a very unfavourable step. What isn't in square brackets is a gas. Each gas is the one written molecule, though some would condense or form dimers, as those of Al and Ga do strongly. Plane-wave PAW DFT, with no zero-point terms. Learned potentials proposed the structures, r²SCAN+rVV10 converged them, and any other method is a single point on those. RPBE has no dispersion term, so can put a state that dispersion binds, as it does a large adsorbed molecule, far too high. This sort of step hasn't been checked against measurements on surfaces. With two or more ligands on the atom, one search alone can miss a far lower form. "], "members": [{"member": "1", "note": "[surface] + THF → [vacancy] + LaCl₃(THF).", "r²SCAN+rVV10": 3.58, "HSE06-D3(BJ)": 3.78, "rev-vdW-DF2": 3.24, "RPBE": 1.34, "ωB97M-V": 4.04}, {"member": "2", "note": "[surface] + 2 THF → [vacancy] + LaCl₃(THF)₂.", "r²SCAN+rVV10": 2.51, "HSE06-D3(BJ)": 2.73, "rev-vdW-DF2": 2.24, "RPBE": 0.8, "ωB97M-V": 2.9}], "agreement": {"margin": 0.03, "all methods but RPBE": {"on_each_member's_sign": {"agree": 2, "disagree": 0}, "on_each_pair's_order": {"agree": 1, "disagree": 0}}, "all methods": {"on_each_member's_sign": {"agree": 2, "disagree": 0}, "on_each_pair's_order": {"agree": 1, "disagree": 0}}, "HSE06-D3(BJ) against r²SCAN+rVV10": {"on_each_member's_sign": {"agree": 2, "disagree": 0}, "on_each_pair's_order": {"agree": 1, "disagree": 0}, "mean_difference": 0.21, "mean_absolute_difference_as_percent_of_the_mean_size": 6.9, "mean_absolute_difference_in_changes_between_members_as_percent_of_their_mean_size": 1.9}, "rev-vdW-DF2 against r²SCAN+rVV10": {"on_each_member's_sign": {"agree": 2, "disagree": 0}, "on_each_pair's_order": {"agree": 1, "disagree": 0}, "mean_difference": -0.305, "mean_absolute_difference_as_percent_of_the_mean_size": 10.0, "mean_absolute_difference_in_changes_between_members_as_percent_of_their_mean_size": 6.5}, "ωB97M-V against r²SCAN+rVV10": {"on_each_member's_sign": {"agree": 2, "disagree": 0}, "on_each_pair's_order": {"agree": 1, "disagree": 0}, "mean_difference": 0.425, "mean_absolute_difference_as_percent_of_the_mean_size": 14.0, "mean_absolute_difference_in_changes_between_members_as_percent_of_their_mean_size": 6.5}, "RPBE against r²SCAN+rVV10": {"on_each_member's_sign": {"agree": 2, "disagree": 0}, "on_each_pair's_order": {"agree": 1, "disagree": 0}, "mean_difference": -1.98, "mean_absolute_difference_as_percent_of_the_mean_size": 64.9, "mean_absolute_difference_in_changes_between_members_as_percent_of_their_mean_size": 49.5}}}, {"quantity": "the energy of the whole removal from the bulk crystal, in eV", "methods_and_checks": ["A model of a step in thermal atomic layer etching. Materials and reagents are varied systematically, so this pair needn't be a known or workable etch. Each value is the energy of its equation's right side less the left, so a large positive one is a very unfavourable step. What isn't in square brackets is a gas. Each gas is the one written molecule, though some would condense or form dimers, as those of Al and Ga do strongly. Plane-wave PAW DFT, with no zero-point terms. Learned potentials proposed the structures, r²SCAN+rVV10 converged them, and any other method is a single point on those. RPBE has no dispersion term, so can put a state that dispersion binds, as it does a large adsorbed molecule, far too high. This sort of step hasn't been checked against measurements on surfaces. With two or more ligands on the atom, one search alone can miss a far lower form. "], "members": [{"member": "1", "note": "[La's share of the crystal] + THF → LaCl₃(THF).", "r²SCAN+rVV10": 2.14, "HSE06-D3(BJ)": 2.33, "rev-vdW-DF2": 1.92, "RPBE": 0.63, "ωB97M-V": 2.4}, {"member": "2", "note": "[La's share of the crystal] + 2 THF → LaCl₃(THF)₂.", "r²SCAN+rVV10": 1.07, "HSE06-D3(BJ)": 1.28, "rev-vdW-DF2": 0.92, "RPBE": 0.08, "ωB97M-V": 1.26}], "agreement": {"margin": 0.03, "all methods but RPBE": {"on_each_member's_sign": {"agree": 2, "disagree": 0}, "on_each_pair's_order": {"agree": 1, "disagree": 0}}, "all methods": {"on_each_member's_sign": {"agree": 2, "disagree": 0}, "on_each_pair's_order": {"agree": 1, "disagree": 0}}, "HSE06-D3(BJ) against r²SCAN+rVV10": {"on_each_member's_sign": {"agree": 2, "disagree": 0}, "on_each_pair's_order": {"agree": 1, "disagree": 0}, "mean_difference": 0.2, "mean_absolute_difference_as_percent_of_the_mean_size": 12.5, "mean_absolute_difference_in_changes_between_members_as_percent_of_their_mean_size": 1.9}, "rev-vdW-DF2 against r²SCAN+rVV10": {"on_each_member's_sign": {"agree": 2, "disagree": 0}, "on_each_pair's_order": {"agree": 1, "disagree": 0}, "mean_difference": -0.185, "mean_absolute_difference_as_percent_of_the_mean_size": 11.5, "mean_absolute_difference_in_changes_between_members_as_percent_of_their_mean_size": 6.5}, "ωB97M-V against r²SCAN+rVV10": {"on_each_member's_sign": {"agree": 2, "disagree": 0}, "on_each_pair's_order": {"agree": 1, "disagree": 0}, "mean_difference": 0.225, "mean_absolute_difference_as_percent_of_the_mean_size": 14.0, "mean_absolute_difference_in_changes_between_members_as_percent_of_their_mean_size": 6.5}, "RPBE against r²SCAN+rVV10": {"on_each_member's_sign": {"agree": 2, "disagree": 0}, "on_each_pair's_order": {"agree": 1, "disagree": 0}, "mean_difference": -1.25, "mean_absolute_difference_as_percent_of_the_mean_size": 77.9, "mean_absolute_difference_in_changes_between_members_as_percent_of_their_mean_size": 48.6}}}]}